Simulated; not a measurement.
{"film": "amorphous In–Ga–Zn oxide (In:Ga:Zn = 5:1:3)", "defect": "one H in an oxygen vacancy", "series": "Single H atoms in oxygen vacancies in amorphous In–Ga–Zn oxide (In:Ga:Zn = 5:1:3), from site to site", "method": "Plane-wave PAW DFT in our DFT code, at the one k-point (¼, ¼, ¼) and at the film's own fixed lattice. r²SCAN found the structures, with the middle of a smooth cutoff at 330 eV in the searches and then at 540 eV. HSE06, DD-PBE0 and HISS are single points at those structures, at 510 eV. DD-PBE0 has 1/ε∞ = 0.255 of exact exchange, by the film's calculated ε∞, and HISS is a double range-separated hybrid. An even number of electrons was relaxed without spin, and then tested for a lower magnetic state in r²SCAN, but in the hybrids only at saddles with a narrow gap. \"HSE06, relaxed\" is no single point, but has each structure converged again in HSE06. At each charge DFT relaxed starting structures about the site, and for a full shell that stayed there a learned potential proposed more. The lowest form at the site was taken, which needn't be the lowest in the cell. Where hops were searched, it then settled, step by step, into any lower minimum that it reaches with its electrons kept, either over less than 0.2 eV or, if that minimum is no hop away, by a way no higher than its lowest hop. Values are for the settled form unless they say otherwise. Only forms with the H on metal were searched, and a hydroxyl beside trapped electrons may lie lower. Further electrons count as the defect's if a metal within 4.2 Å of the H has a good share of them, so their trap may be a new bond beside it. Some starts at −1 moved metals or an O by 1 to 3 Å to make room for one, and how fast such a form arises is unknown. The learned potential followed up only the first round of those starts, and only where that gave a new or lower form. A hop moves an O or H by over 1.5 Å to another site, or changes what an H is bonded to. It keeps any trapped electrons at every minimum and saddle on its way, and in r²SCAN has a barrier back of at least 0.15 eV. Its barrier is r²SCAN's highest saddle over the start, with no zero-point energy or correction for images. Where it has several, those within 0.1 eV of that one were tested too, and some lower ones, as where its prefactor is large. Its rate adds the waiting time over any of them that lengthens the wait by a quarter or more in some method. An untested one may still be the slowest. A rate is along that one way, and counts no time in any minimum but the start. A hop's end may fall further. A single hop may be undone, so these aren't the activation energies of diffusion. Climbing-image nudged elastic bands (NEBs) ran towards the likeliest neighbouring minima. A saddle was sought at each hump, and any that converged was relaxed down both sides, until saddles, or NEBs with no hump, joined the two ends, or a few rounds had run. The lowest hops found are given, with each sort of end in turn. Rates are from harmonic transition-state theory with quantum modes and no thermal expansion, times Skodje and Truhlar's tunnelling factor for a parabolic barrier. A prefactor is one saddle's rate divided by exp(−barrier/kT), so it includes the zero-point energy, which the barrier leaves out. Every method's rate has r²SCAN's prefactor, in which any other mode within 15 cm⁻¹ of zero counts as 15. The modes are the whole cell's, at the lower cutoff. Structures and charges are r²SCAN's. In, Ga and Zn count as bonded to O within 2.65, 2.35 and 2.5 Å, and to H within 2.45, 2.2 and 2.25. A bond to O is broken or made if it passes that by 0.15 Å on both sides. Coordinates are in Å from the O, the vacant site, the H or the middle of two H.", "film's_making": "The film is modelled by 6 cubic, periodic and stoichiometric cells of 168 atoms, with no surface and no hydrogen of their own. A learned potential cooled each from a melt, at 10 K/ps from 1,900 to 700 K, at no pressure. 2 more of this film's cells were dropped for beginning to crystallise. r²SCAN relaxed the cells to zero pressure, though a cube keeps a shear stress of about 1 GPa, and aged them: it put a vacancy (neutral, and +2) or a proton at each O, or a hydride beside each metal atom, relaxed, undid that and relaxed again, and kept any form that was over 0.04 eV lower with no O–O or metal–metal bond. A wider search can still find lower ones. A sputtered or ALD film isn't made so, and its structure may differ.", "known_errors": "At 34 sites r²SCAN's search was repeated with twice the effort and another seed. Of their 50 lowest barriers, 37 stayed within 0.05 eV. The rest moved by a median of 24%, and three several-fold, mostly as the defect began in another form. At the full cutoff and with opposite finite differences, 12 hops' r²SCAN prefactors moved by 0.08 of a decade (root mean square; 20%), but the harmonic approximation itself wasn't tested. Converged again in cells eight times as large, in r²SCAN at the lower cutoff, 61 barriers moved by 0.10 eV (root mean square; 12% of their mean), and most where the defect rearranges the film widely. Nine more had saddles whose filled level lay over r²SCAN's conduction edge or within 0.3 eV of it, and at least four of those ionised. Even with their electrons kept at the defect, the nine fell by 25% on average (17% in HSE06 at those structures), and two by over 75%. At the same structures, 31 r²SCAN barriers differed in VASP by 0.05 eV (root mean square; 6%). Against the RPA at the same structures, 36 barriers of defects with H were on average 12% lower in r²SCAN, and 7 to 8% in HSE06 and DD-PBE0, while HISS's scattered by 12%. For 24 of bare vacancies, the root mean square difference was 5% in HSE06 and DD-PBE0, 10% in r²SCAN and 14% in HISS.", "lab_check": "We found no measured barrier or rate that is known to be this defect's, so these values are unchecked. Models of films' anneals and transistors' drift that were built on like calculations have missed their tests against measurements.", "cell": {"atoms": "In40 Ga8 Zn24 O96", "side_Å": 13.02, "film's_density_g/cm³": 6.31}, "site": "cell 4, site 84 (In2Zn2), an O that was chosen at random, apart from its cell's others", "charges": [{"charge": "+1", "start": {"vacant_O_site_in_the_perfect_film": {"its_metals_(and_how_many_O_each_has)": "Zn at 1.91 Å (4 O), Zn at 1.98 Å (4 O), In at 2.29 Å (6 O), In at 2.50 Å (6 O)", "Bader_charge_e": -1.3, "electron's_potential_energy_over_the_mean_at_O_eV": 0.03}, "hydrogen_is": "H on metal", "hydrogen": [{"nearest_O_Å": 2.725, "its_metals": "Zn at 1.64 Å (3 O), In at 2.33 Å (5 O)", "Bader_charge_e": -0.46}]}, "search": "54 relaxations at neighbouring places, 23 NEBs and 29 saddles", "ionising": "It can give electrons to the conduction band, as it becomes a hydroxyl. In r²SCAN the lowest such way found has its top 1.54 eV over the start. That is only an upper bound, and has no rate, since the band lies well over its true edge at this k-point. That way is lower than any hop that was found at this charge, so in r²SCAN it would probably ionise first.", "hops": [{"hop": "H moves among the metals", "saddles_on_the_way": 1, "H_moves_Å": [3.73], "film's_change": {"furthest_move": "Zn by 0.99 Å", "move_over_0.5_Å": "1 Zn"}, "saddle": {"its_unstable_mode_moves_most": "H", "hydrogen": [{"nearest_O_Å": 2.163, "its_metals": "Zn at 1.60 Å (3 O), Zn at 2.19 Å (4 O), In at 2.20 Å (5 O)", "Bader_charge_e": -0.41}], "atoms_within_3.5_Å_of_the_moving_H_xyz": "H 0.00 0.00 0.00; Zn -1.44 0.04 0.71; O 2.06 -0.54 -0.38; Zn 1.35 -1.08 1.34; In 0.86 1.97 -0.47; O -1.38 1.74 -0.56; O -0.58 -1.54 1.71; In 0.86 -1.43 -1.79; O 0.43 0.56 -2.47; O 0.11 -3.17 -0.81; In -1.58 1.28 -2.60; O 0.30 3.06 1.32; Zn -1.39 -2.99 0.65; O 2.33 0.11 2.52; O -3.07 -0.06 1.65", "imaginary_wavenumber_cm⁻¹": 435}, "end": {"hydrogen_is": "H on metal", "hydrogen": [{"nearest_O_Å": 2.487, "its_metals": "Zn at 1.61 Å (3 O), In at 2.25 Å (5 O)", "Bader_charge_e": -0.42}]}, "end_over_the_start_eV": {"r²SCAN": 0.96, "HSE06": 0.94, "DD-PBE0": 0.94, "HISS": 0.93, "HSE06, relaxed": 0.93}, "barrier_eV": {"r²SCAN": 1.59, "HSE06": 1.57, "DD-PBE0": 1.57, "HISS": 1.61, "HSE06, relaxed": 1.56}, "barrier's_range_across_methods": {"eV": 0.05, "percent_of_their_mean": 3}, "repeats": [{"method": "r²SCAN in VASP 6.6.1, with its usual PAW potentials (In_d, Ga_d, Zn, O and H), at 600 eV and at the same k-point and structures. Where a filled level lies within 0.5 eV of the conduction edge, the lower of a singlet and a triplet is taken. A charged cell's PBEsol start warns of BRMIX, as it begins from neutral atoms.", "barrier_eV": 1.64}], "zero-point_change_eV": 0.01, "rates": {"100 °C": {"prefactor_THz": 5.6, "log10_of_the_rate_per_second": {"r²SCAN": -8.7, "HSE06": -8.4, "DD-PBE0": -8.5, "HISS": -9.0, "HSE06, relaxed": -8.4}, "range_in_decades": 0.7, "H's_rate_over_D's": 1.2}, "250 °C": {"prefactor_THz": 6.7, "log10_of_the_rate_per_second": {"r²SCAN": -2.5, "HSE06": -2.3, "DD-PBE0": -2.3, "HISS": -2.7, "HSE06, relaxed": -2.2}, "range_in_decades": 0.5, "H's_rate_over_D's": 1.3}, "400 °C": {"prefactor_THz": 7.3, "log10_of_the_rate_per_second": {"r²SCAN": 1.0, "HSE06": 1.1, "DD-PBE0": 1.1, "HISS": 0.8, "HSE06, relaxed": 1.2}, "range_in_decades": 0.4, "H's_rate_over_D's": 1.3}}}, {"hop": "H moves among the metals", "saddles_on_the_way": 1, "H_moves_Å": [3.43], "film's_change": {"furthest_move": "Zn by 0.95 Å", "move_over_0.5_Å": "2 Zn and 1 O", "bonds_broken": "2 Zn–O", "bonds_made": "1 Zn–O"}, "saddle": {"its_unstable_mode_moves_most": "H", "hydrogen": [{"nearest_O_Å": 2.49, "its_metals": "Zn at 1.59 Å (3 O)", "Bader_charge_e": -0.4}], "atoms_within_3.5_Å_of_the_moving_H_xyz": "H 0.00 0.00 0.00; Zn -0.67 -1.43 -0.15; O -1.46 0.20 2.01; O 2.01 0.34 -1.61; O 0.38 2.54 0.51; In 2.21 1.48 0.04; O 0.75 -2.44 -1.04; In -1.67 1.98 1.05; Zn -1.74 0.36 -2.31; O -2.18 1.72 -0.98; Ga 2.15 -1.47 -1.67; O -2.40 -1.33 -1.49; O -1.52 -2.68 1.26; Zn 0.95 1.36 -2.91; O -0.26 -0.03 -3.43", "imaginary_wavenumber_cm⁻¹": 147}, "end": {"hydrogen_is": "H on metal", "hydrogen": [{"nearest_O_Å": 2.488, "its_metals": "Zn at 1.64 Å (3 O), Zn at 1.71 Å (3 O)", "Bader_charge_e": -0.39}]}, "end_over_the_start_eV": {"r²SCAN": 1.28, "HSE06": 1.24, "DD-PBE0": 1.24, "HISS": 1.13, "HSE06, relaxed": 1.24}, "barrier_eV": {"r²SCAN": 1.61, "HSE06": 1.66, "DD-PBE0": 1.66, "HISS": 1.69, "HSE06, relaxed": 1.65}, "barrier's_range_across_methods": {"eV": 0.08, "percent_of_their_mean": 5}, "zero-point_change_eV": 0.0, "rates": {"100 °C": {"prefactor_THz": 16.0, "log10_of_the_rate_per_second": {"r²SCAN": -8.6, "HSE06": -9.2, "DD-PBE0": -9.2, "HISS": -9.6, "HSE06, relaxed": -9.1}, "range_in_decades": 1.0, "H's_rate_over_D's": 1.2}, "250 °C": {"prefactor_THz": 18.0, "log10_of_the_rate_per_second": {"r²SCAN": -2.3, "HSE06": -2.7, "DD-PBE0": -2.7, "HISS": -3.0, "HSE06, relaxed": -2.7}, "range_in_decades": 0.7, "H's_rate_over_D's": 1.1}, "400 °C": {"prefactor_THz": 19.0, "log10_of_the_rate_per_second": {"r²SCAN": 1.2, "HSE06": 0.9, "DD-PBE0": 0.9, "HISS": 0.7, "HSE06, relaxed": 0.9}, "range_in_decades": 0.6, "H's_rate_over_D's": 1.2}}}, {"hop": "from H on metal to a hydroxyl", "saddles_on_the_way": 4, "H_moves_Å": [2.56], "film's_change": {"furthest_move": "Zn by 1.76 Å", "move_over_0.5_Å": "5 Zn and 4 O", "bonds_broken": "1 In–O and 6 Zn–O", "bonds_made": "3 In–O and 6 Zn–O"}, "saddle": {"its_unstable_mode_moves_most": "H", "hydrogen": [{"nearest_O_Å": 1.364, "next_O_Å": 2.54, "between_those_O_Å": 2.98, "nearest_O's_metals": "Ga at 1.89 Å (4 O), Zn at 2.04 Å (4 O), In at 2.17 Å (5 O)", "its_metals": "Zn at 1.81 Å (3 O), Zn at 1.92 Å (3 O), Zn at 2.19 Å (4 O)", "Bader_charge_e": 0.01}], "atoms_within_3.5_Å_of_the_moving_H_xyz": "H 0.00 0.00 0.00; O -0.29 -1.02 0.86; Zn -0.73 0.70 -1.50; Zn 1.07 1.57 0.29; Zn 1.74 -1.13 0.67; O -0.22 1.82 1.76; Ga -1.45 -2.17 -0.09; O -2.07 -0.93 -1.35; O 2.35 0.55 1.51; In -1.20 -0.10 2.59; O -2.27 1.82 -0.99; Zn -2.01 2.41 0.93; O -2.88 0.67 1.59", "imaginary_wavenumber_cm⁻¹": 1243}, "end": {"hydrogen_is": "a hydroxyl", "hydrogen": [{"nearest_O_Å": 0.992, "next_O_Å": 2.46, "between_those_O_Å": 2.97, "nearest_O's_metals": "Ga at 1.94 Å (4 O), Zn at 2.17 Å (4 O), In at 2.23 Å (5 O)", "Bader_charge_e": 0.51}], "trapped_electrons": {"of_the_highest_filled_level": "Zn with 3 O has 18% (and gains 0.51 e), Zn with 3 O has 17% (and gains 0.46 e)", "closest_of_those_metals": "Zn–Zn at 2.61 Å, against 3.01 in the perfect film"}}, "end_over_the_start_eV": {"r²SCAN": 1.38, "HSE06": 1.4, "DD-PBE0": 1.42, "HISS": 1.69, "HSE06, relaxed": 1.4}, "barrier_eV": {"r²SCAN": 1.82, "HSE06": 1.93, "DD-PBE0": 1.95, "HISS": 2.22, "HSE06, relaxed": 1.93}, "barrier's_range_across_methods": {"eV": 0.4, "percent_of_their_mean": 20}, "zero-point_change_eV": -0.06, "rates": {"100 °C": {"prefactor_THz": 140.0, "log10_of_the_rate_per_second": {"r²SCAN": -10.4, "HSE06": -11.9, "DD-PBE0": -12.2, "HISS": -15.8, "HSE06, relaxed": -11.9}, "range_in_decades": 5.4, "H's_rate_over_D's": 3.0}, "250 °C": {"prefactor_THz": 54.0, "log10_of_the_rate_per_second": {"r²SCAN": -3.8, "HSE06": -4.9, "DD-PBE0": -5.1, "HISS": -7.6, "HSE06, relaxed": -4.9}, "range_in_decades": 3.9, "H's_rate_over_D's": 1.9}, "400 °C": {"prefactor_THz": 38.0, "log10_of_the_rate_per_second": {"r²SCAN": 0.0, "HSE06": -0.9, "DD-PBE0": -1.0, "HISS": -3.0, "HSE06, relaxed": -0.9}, "range_in_decades": 3.0, "H's_rate_over_D's": 1.7}}}]}], "note_on_the_runs": "A run of rough relaxations has up to four, with the time of all and the steps of the longest.", "run_times": ["rough r²SCAN relaxations of a search, in our DFT code, 18 runs (168 atoms): 211 to 405 s each on 8 vCPUs (AMD EPYC).", "rough r²SCAN bands, with their saddles and descents, in our DFT code, 23 runs (168 atoms): 182 to 1,489 s each on 8 vCPUs (AMD EPYC, Intel Xeon).", "r²SCAN saddle search and single point, in our DFT code, 4 runs (168 atoms): 178 to 331 s each on 8 vCPUs (AMD EPYC, Intel Xeon).", "single points in HSE06, DD-PBE0, HISS, with the search for lower states, in our DFT code, 6 runs (168 atoms): 37 to 93 s each on one H200.", "HSE06 saddle search and single point, in our DFT code, 3 runs (168 atoms): 28 s each on one H200.", "r²SCAN relaxation and single point, in our DFT code, 3 runs (168 atoms): 167 to 199 s each on 8 vCPUs (AMD EPYC).", "HSE06 relaxation and single point, in our DFT code, 3 runs (168 atoms): 21 to 22 s each on one H200.", "the whole cell's rough r²SCAN force constants, by finite differences, in our DFT code, 4 runs (168 atoms): 171 to 181 s each on one H200."]}